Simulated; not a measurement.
{"series": "Adsorption of MoO2Cl2 on the H-ended close-packed faces of group IV", "what_changes": "the crystal", "about": "These values are gathered from the members' own records, and the series may have further members that aren't given here. A pair of members is compared in the methods that have both. The methods disagree on it if two put it in opposite orders, each by more than any stated margin, and it's otherwise too close to tell if one is within that margin. Signs are counted likewise. A percentage is null where the mean size is within the margin. Agreement between methods doesn't show that they're right.", "quantities": [{"quantity": "adsorption energy, in eV", "methods_and_checks": ["Plane-wave PAW DFT, with one adsorbate in a periodic slab's cell. A learned potential proposed the poses, r²SCAN+rVV10 relaxed the best, and the other functionals took its lowest structure, which they relaxed again on metals and left as it was elsewhere, so another form may be lower in them. Each value is for the lowest structure found in which the adsorbate stays whole, counted from the clean slab and the free adsorbate, and is negative for binding. A member that reacted in every start, or in effect in its lowest structure, is missing. Reactions weren't searched for and no barrier was calculated, so a member with no remark on a lower product may be only metastable too. Members can also differ in their cell, as each one's coverage shows, and unlike surfaces in their slab's thickness and in how fully they're ended."], "members": [{"member": "diamond(111), with one H on each top C atom", "note": "1.1 per nm²; no bond to the surface; its class is unchecked against measurements; its own record has a doubt", "r²SCAN+rVV10": -0.4, "rev-vdW-DF2": -0.35, "RPBE-D3": -0.43, "HSE06-D3": -0.46}, {"member": "4H-SiC(000-1), with one H on each top C atom", "note": "1.0 per nm²; no bond to the surface; its class is unchecked against measurements; its own record has a doubt", "r²SCAN+rVV10": -0.37, "rev-vdW-DF2": -0.36, "RPBE-D3": -0.49, "HSE06-D3": -0.55}, {"member": "4H-SiC(0001), with one H on each top Si atom", "note": "1.0 per nm²; no bond to the surface; its class is unchecked against measurements", "r²SCAN+rVV10": -0.3, "rev-vdW-DF2": -0.28, "RPBE-D3": -0.36, "HSE06-D3": -0.5, "ωB97M-V": -0.36}, {"member": "Si(111), with one H on each top Si atom", "note": "0.9 per nm²; no bond to the surface; the search also met a lower product of a reaction, at -0.43 eV in r²SCAN+rVV10; its class is unchecked against measurements", "r²SCAN+rVV10": -0.3, "rev-vdW-DF2": -0.3, "RPBE-D3": -0.35, "HSE06-D3": -0.5, "ωB97M-V": -0.35}, {"member": "Ge(111), with one H on each top Ge atom", "note": "0.8 per nm²; no bond to the surface; its class is unchecked against measurements", "r²SCAN+rVV10": -0.33, "rev-vdW-DF2": -0.29, "RPBE-D3": -0.37, "HSE06-D3": -0.52, "ωB97M-V": -0.36}], "agreement": {"margin": 0.05, "all methods": {"on_each_member's_sign": {"agree": 5, "disagree": 0}, "on_each_pair's_order": {"agree": 0, "disagree": 1, "too_close_to_tell": 9}}, "rev-vdW-DF2 against r²SCAN+rVV10": {"on_each_member's_sign": {"agree": 5, "disagree": 0}, "on_each_pair's_order": {"agree": 4, "disagree": 0, "too_close_to_tell": 6}, "mean_difference": 0.024, "mean_absolute_difference_as_percent_of_the_mean_size": 7.1, "mean_absolute_difference_in_changes_between_members_as_percent_of_their_mean_size": 48.1}, "RPBE-D3 against r²SCAN+rVV10": {"on_each_member's_sign": {"agree": 5, "disagree": 0}, "on_each_pair's_order": {"agree": 5, "disagree": 0, "too_close_to_tell": 5}, "mean_difference": -0.06, "mean_absolute_difference_as_percent_of_the_mean_size": 17.6, "mean_absolute_difference_in_changes_between_members_as_percent_of_their_mean_size": 74.1}, "HSE06-D3 against r²SCAN+rVV10": {"on_each_member's_sign": {"agree": 5, "disagree": 0}, "on_each_pair's_order": {"agree": 0, "disagree": 1, "too_close_to_tell": 9}, "mean_difference": -0.166, "mean_absolute_difference_as_percent_of_the_mean_size": 48.8, "mean_absolute_difference_in_changes_between_members_as_percent_of_their_mean_size": 111.1}, "ωB97M-V against r²SCAN+rVV10": {"on_each_member's_sign": {"agree": 3, "disagree": 0}, "on_each_pair's_order": {"agree": 0, "disagree": 0, "too_close_to_tell": 3}, "mean_difference": -0.0467, "mean_absolute_difference_as_percent_of_the_mean_size": 15.1, "mean_absolute_difference_in_changes_between_members_as_percent_of_their_mean_size": null}}}]}